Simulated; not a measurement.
{"subject": "Diffusion of Cl along the coincidence interface of Cu(111) with bcc Ta(110)", "series": ["Solutes and the host's own atoms diffusing along the coincidence interface of Cu(111) with bcc Ta(110), in which the moving element changes", "Diffusion of Cl along interfaces of Cu (fcc), in which the liner or cap changes"], "method": "Plane-wave PAW r²SCAN, at a cutoff of 450 eV, with no spin–orbit coupling, zero-point energy, tunnelling or entropy. The periodic cell has 138 sites and one defect, 8.8 Å from its images. Its size is fixed, as are the atoms at its second interface, 14.7 Å away through the Cu and 9.3 Å on the other side. The perfect crystal's cell has 108 sites, and meshes that are about as dense. A learned potential proposed the defect's forms and the hops between them, some of several atoms at once, from 4.5 Å into the Cu, where heights are negative, to 1.0 Å beyond the interface. The guest wasn't tried on the sites of the Ta or inside that, where it may lie lower. An optimiser of ours then relaxed on r²SCAN's forces the forms that might be lowest, and the forms and saddles of the lowest routes, aiming at 0.03 eV/Å, on 5 k-points and with a Gaussian smearing of 0.25 eV. Those runs had no spin. It passed by those of the host's hops that the potential, corrected by the case's DFT results, put about 0.3 eV or more under their route's top. For some lesser hop it found only a path that stays under the route's top, and no saddle. Hops in which atoms pass from site to site in a ring round the cell were left out. Each relaxed hop was traced from end to end, in steps that move no atom by more than about 1 Å, so a short one may have no points but its ends and its top. No frequencies were calculated. Each energy is a single point on 31 k-points, with a search for lower electronic states, extrapolated from a smearing of 0.15 eV. There the program solves a few k-points and interpolates to the rest, and the search's trials take a coarser mesh. The other methods are such single points on r²SCAN's deciding structures, on 31 k-points, scaled to their own volume of Cu: PBEsol (390 eV, lengths × 0.9964) and RPBE (390 eV, lengths × 1.0269). Lengths, charges and moments are r²SCAN's. A route is a chain of hops that carries Cl on without end, at least partly along the named direction, and its migration barrier is its highest point over that defect's lowest form. A guest and its vacancy or extra atom travel together, within about half the cell's width, so routes on which they part are left out. Each activation energy counts from the lowest state in its own cell, so where the interface binds the mover it can have a higher one than the crystal and still carry more. An activation energy adds the cost of forming that defect from the lowest state of Cl in the same cell, with the host's atoms taken from or given to the perfect crystal.", "known_errors": "In random cases without a gap, a second search, twice as hard and on another potential, changed the easiest direction's value by 0.03 eV on average (2% of the mean value), and by over 0.1 eV in 4 of 32, and the other direction's by 0.02 eV on average (1% of the mean value), and by over 0.1 eV in 3 of 32. In tests, mostly of metals' grain boundaries, a new search in a cell of about twice the area changed the easiest direction's value by 0.15 eV on average (8% of the mean value), and by over 0.1 eV in 7 of 12, and the other direction's by 0.13 eV on average (6% of the mean value), and by over 0.1 eV in 3 of 11. One ordered boundary or interface at 0 K isn't a real one, which is more disordered and has many routes.", "lab_check": "This sort missed its lab check, of activation energies along wires' interfaces. Differences between liners or caps were off by 0.39 eV, or 128% of their measured size. Real liners and caps are often amorphous, and ours are crystals.", "clean_interface": {"method": "r²SCAN", "surface_cells_of_wire_and_partner": [14, 10], "angle_between_their_shortest_lattice_vectors_deg": 10.2, "wire_strain_percent": 0, "partner_principal_strains_percent": [3.1, -2.7], "wire_thickness_A": 14.7, "partner_thickness_A": 9.2, "wire_atoms_in_a_full_layer": 14, "wire_atoms_added_at_the_interface": 0, "wires_outer_layers": [{"atoms": 14, "spacing_from_the_partners_first_layer_A": 2.31}], "pairs_across_the_interface": {"Cu-Ta": {"shortest_A": 2.53, "within_3.62_A": {"pairs_per_nm2": 58.1, "mean_A": 2.99}}}, "work_of_separation_J_m2": 3.49, "work_of_parting_one_layer_within_the_wire_J_m2": 3.08, "found_by": "learned potentials' searches over translations and the number of the wire's atoms, with the lowest forms relaxed in r²SCAN. The orientation and termination were chosen, and the interface was kept sharp."}, "doubts": ["Some of these results are doubtful; see the notes after them."], "in_the_perfect_crystal": [{"defect": "Cl on a site", "searched": {"PET-MAD": {"starts": 5, "forms": 1}, "r²SCAN": {"forms": 1}}, "forms": [{"form": "A", "Cl": {"neighbours_A": {"Cu": [2.6, 2.6, 2.6, 2.61, 2.61, 2.61, 2.61, 2.62, 2.62, 2.62, 2.62, 2.62]}, "next_atom_beyond_those_A": 3.58, "Voronoi_volume_A3": 12.6, "from_the_nearest_Cu_site_A": 0.01, "Bader_charge_e": -0.61}, "over_the_lowest_form_eV": {"r²SCAN": 0.0}}], "lowest_form_over_the_lowest_state_of_Cl_here_eV": {"r²SCAN": 0.0, "PBEsol": 0.0, "RPBE": 0.0}}, {"defect": "Cl in place of Cu, with one Cu vacancy", "searched": {"PET-MAD": {"starts": 20, "forms": 5, "paths": 17}, "r²SCAN": {"forms": 2, "paths": 1, "further_tops_looked_at": 3}}, "forms": [{"form": "A", "Cl": {"neighbours_A": {"Cu": [2.33, 2.33, 2.33, 2.33]}, "next_atom_beyond_those_A": 2.82, "Voronoi_volume_A3": 15.1, "from_the_nearest_Cu_site_A": 1.17, "Bader_charge_e": -0.59}, "emptiest_Cu_site_before_it_was_emptied": {"neighbours_A": {"Cu": [2.53, 2.53, 2.53, 2.53, 2.53, 2.53, 2.53, 2.53, 2.53, 2.53, 2.53, 2.53]}, "next_atom_beyond_those_A": 3.58, "Voronoi_volume_A3": 11.4}, "nearest_atom_to_that_site_now_A": 1.36, "Cl_to_that_A": 1.36, "over_the_lowest_form_eV": {"r²SCAN": 0.0}}, {"form": "B", "Cl": {"neighbours_A": {"Cu": [2.58, 2.58, 2.59, 2.59, 2.6, 2.6, 2.61, 2.62, 2.63, 2.63, 2.67, 2.68]}, "next_atom_beyond_those_A": 3.56, "Voronoi_volume_A3": 12.6, "from_the_nearest_Cu_site_A": 0.04, "Bader_charge_e": -0.61}, "emptiest_Cu_site_before_it_was_emptied": {"neighbours_A": {"Cu": [2.53, 2.53, 2.53, 2.53, 2.53, 2.53, 2.53, 2.53, 2.53, 2.53, 2.53, 2.53]}, "next_atom_beyond_those_A": 3.58, "Voronoi_volume_A3": 11.4}, "nearest_atom_to_that_site_now_A": 2.43, "Cl_to_that_A": 4.42, "over_the_lowest_form_eV": {"r²SCAN": 0.86}}], "lowest_form_over_the_lowest_state_of_Cl_here_eV": {"r²SCAN": 0.28, "PBEsol": 0.47, "RPBE": 0.24}, "main_hops": [{"hop": 1, "between_forms": ["A", "B"], "atoms_that_move_A": [["Cu", 2.44], ["Cl", 1.21]], "Cl_at_the_top": {"neighbours_A": {"Cu": [2.37, 2.4, 2.42, 2.52, 2.59, 2.71, 2.75, 2.82, 2.86, 2.86, 2.94]}, "next_atom_beyond_those_A": 3.04, "Voronoi_volume_A3": 13.3, "Bader_charge_e": -0.6}, "top_over_its_two_ends_eV": {"r²SCAN": [1.16, 0.3]}, "top_over_the_lowest_form_eV": {"r²SCAN": 1.16}}], "lowest_route_in_any_direction": {"hops_in_a_repeat": 7, "repeat_A": 2.53, "highest_hop": 1, "migration_barrier_eV": {"r²SCAN": 1.16, "PBEsol": 1.12, "RPBE": 1.01}}}, {"defect": "Cl as an interstitial, or on a site beside an interstitial Cu atom", "not_calculated": "The learned potential put this defect's forms, and any routes that it found, over 1 eV above another's."}], "at_the_interface": [{"defect": "Cl on a site", "searched": {"PET-MAD": {"starts": 44, "forms": 28}, "r²SCAN": {"forms": 5}}, "forms": [{"form": "A", "Cl": {"height_A": -0.47, "neighbours_A": {"Cu": [2.32, 2.41, 2.76, 2.88], "Ta": [2.41, 2.53, 2.56]}, "next_atom_beyond_those_A": 3.03, "Voronoi_volume_A3": 14.4, "from_the_nearest_Cu_site_A": 0.76, "Bader_charge_e": -0.81}, "over_the_lowest_form_eV": {"r²SCAN": 0.0}}, {"form": "B", "Cl": {"height_A": -0.41, "neighbours_A": {"Ta": [2.39, 2.49, 2.71, 2.85], "Cu": [2.39, 2.4, 2.86, 2.94]}, "next_atom_beyond_those_A": 3.0, "Voronoi_volume_A3": 14.5, "from_the_nearest_Cu_site_A": 0.69, "Bader_charge_e": -0.81}, "over_the_lowest_form_eV": {"r²SCAN": 0.02}}], "lowest_form_over_the_lowest_state_of_Cl_here_eV": {"r²SCAN": 0.39, "PBEsol": 0.26, "RPBE": 0.24}}, {"defect": "Cl in place of Cu, with one Cu vacancy", "searched": {"PET-MAD": {"starts": 292, "forms": 194, "paths": 356}, "r²SCAN": {"forms": 43, "paths": 29, "further_tops_looked_at": 7}}, "forms": [{"form": "A", "Cl": {"height_A": -0.61, "neighbours_A": {"Cu": [2.45, 2.52, 2.75], "Ta": [2.47, 2.55, 2.56]}, "next_atom_beyond_those_A": 3.1, "Voronoi_volume_A3": 16.3, "from_the_nearest_Cu_site_A": 1.07, "Bader_charge_e": -0.78}, "emptiest_Cu_site_before_it_was_emptied": {"height_A": -1.41, "neighbours_A": {"Cu": [2.41, 2.42, 2.43, 2.45, 2.46, 2.49, 2.5, 2.53, 2.62], "Ta": [2.53]}, "next_atom_beyond_those_A": 3.44, "Voronoi_volume_A3": 11.8}, "nearest_atom_to_that_site_now_A": 1.73, "Cl_to_that_A": 1.73, "over_the_lowest_form_eV": {"r²SCAN": 0.0}}, {"form": "B", "Cl": {"height_A": -0.58, "neighbours_A": {"Ta": [2.45, 2.51, 2.67], "Cu": [2.51, 2.53, 2.77]}, "next_atom_beyond_those_A": 3.13, "Voronoi_volume_A3": 16.5, "from_the_nearest_Cu_site_A": 0.82, "Bader_charge_e": -0.77}, "emptiest_Cu_site_before_it_was_emptied": {"height_A": -1.41, "neighbours_A": {"Cu": [2.42, 2.44, 2.44, 2.45, 2.47, 2.48, 2.49, 2.5, 2.63], "Ta": [2.54]}, "next_atom_beyond_those_A": 3.35, "Voronoi_volume_A3": 11.9}, "nearest_atom_to_that_site_now_A": 2.0, "Cl_to_that_A": 2.0, "over_the_lowest_form_eV": {"r²SCAN": 0.02}}, {"form": "C", "Cl": {"height_A": -0.61, "neighbours_A": {"Cu": [2.42, 2.48], "Ta": [2.47, 2.54, 2.57]}, "next_atom_beyond_those_A": 2.87, "Voronoi_volume_A3": 16.2, "from_the_nearest_Cu_site_A": 1.13, "Bader_charge_e": -0.78}, "emptiest_Cu_site_before_it_was_emptied": {"height_A": -1.41, "neighbours_A": {"Cu": [2.42, 2.44, 2.44, 2.45, 2.47, 2.48, 2.49, 2.5, 2.63], "Ta": [2.54]}, "next_atom_beyond_those_A": 3.35, "Voronoi_volume_A3": 11.9}, "nearest_atom_to_that_site_now_A": 1.66, "Cl_to_that_A": 1.66, "over_the_lowest_form_eV": {"r²SCAN": 0.05}}, {"form": "D", "Cl": {"height_A": -0.74, "neighbours_A": {"Cu": [2.25, 2.48, 2.71], "Ta": [2.44, 2.47, 2.92]}, "next_atom_beyond_those_A": 3.04, "Voronoi_volume_A3": 15.8, "from_the_nearest_Cu_site_A": 0.96, "Bader_charge_e": -0.76}, "emptiest_Cu_site_before_it_was_emptied": {"height_A": -1.41, "neighbours_A": {"Cu": [2.41, 2.42, 2.43, 2.45, 2.46, 2.49, 2.5, 2.53, 2.62], "Ta": [2.53]}, "next_atom_beyond_those_A": 3.44, "Voronoi_volume_A3": 11.8}, "nearest_atom_to_that_site_now_A": 1.82, "Cl_to_that_A": 1.82, "over_the_lowest_form_eV": {"r²SCAN": 0.15}}], "lowest_form_over_the_lowest_state_of_Cl_here_eV": {"r²SCAN": 0.0, "PBEsol": 0.0, "RPBE": 0.0}, "main_hops": [{"hop": 1, "between_forms": ["D", "A"], "atoms_that_move_A": [["Cu", 2.66], ["Cl", 1.45]], "Cl_at_the_top": {"height_A": -0.66, "neighbours_A": {"Cu": [2.22, 2.33, 2.45, 2.8], "Ta": [2.35, 2.63, 2.75]}, "next_atom_beyond_those_A": 2.87, "Voronoi_volume_A3": 13.6, "Bader_charge_e": -0.81}, "top_over_its_two_ends_eV": {"r²SCAN": [1.51, 1.66]}, "top_over_the_lowest_form_eV": {"r²SCAN": 1.66}}], "lowest_route_along_[-101]": {"hops_in_a_repeat": 13, "repeat_A": {"[-101]": 7.59, "[1-21]": 4.38}, "highest_hop": 1, "migration_barrier_eV": {"r²SCAN": 1.66, "PBEsol": 1.6, "RPBE": 1.41}}, "lowest_route_along_[1-21]": {"hops_in_a_repeat": 13, "repeat_A": {"[-101]": 7.59, "[1-21]": 4.38}, "highest_hop": 1, "migration_barrier_eV": {"r²SCAN": 1.66, "PBEsol": 1.6, "RPBE": 1.41}}}, {"defect": "Cl as an interstitial, or on a site beside an interstitial Cu atom", "searched": {"PET-MAD": {"starts": 299, "forms": 73, "paths": 246}, "r²SCAN": {"forms": 9, "paths": 5, "further_tops_looked_at": 5}}, "forms": [{"form": "A", "Cl": {"height_A": 1.05, "neighbours_A": {"Ta": [2.28, 2.28, 2.41, 2.41, 2.42], "Cu": [2.64]}, "next_atom_beyond_those_A": 2.97, "Voronoi_volume_A3": 13.4, "from_the_nearest_Cu_site_A": 2.29, "Bader_charge_e": -1.16}, "over_the_lowest_form_eV": {"r²SCAN": 0.0}}, {"form": "B", "Cl": {"height_A": 1.04, "neighbours_A": {"Ta": [2.28, 2.28, 2.41, 2.41, 2.42], "Cu": [2.65]}, "next_atom_beyond_those_A": 2.97, "Voronoi_volume_A3": 13.5, "from_the_nearest_Cu_site_A": 2.28, "Bader_charge_e": -1.16}, "over_the_lowest_form_eV": {"r²SCAN": 0.01}}, {"form": "C", "Cl": {"height_A": 1.05, "neighbours_A": {"Ta": [2.28, 2.28, 2.4, 2.41, 2.41]}, "next_atom_beyond_those_A": 2.69, "Voronoi_volume_A3": 13.4, "from_the_nearest_Cu_site_A": 2.56, "Bader_charge_e": -1.16}, "over_the_lowest_form_eV": {"r²SCAN": 0.05}}, {"form": "D", "Cl": {"height_A": 1.06, "neighbours_A": {"Ta": [2.28, 2.28, 2.39, 2.41, 2.41], "Cu": [2.77, 2.92, 2.93]}, "next_atom_beyond_those_A": 3.63, "Voronoi_volume_A3": 13.4, "from_the_nearest_Cu_site_A": 2.46, "Bader_charge_e": -1.17}, "over_the_lowest_form_eV": {"r²SCAN": 0.34}}], "lowest_form_over_the_lowest_state_of_Cl_here_eV": {"r²SCAN": 0.69, "PBEsol": 0.34, "RPBE": 0.26}, "main_hops": [{"hop": 1, "between_forms": ["C", "D"], "atoms_that_move_A": [["Cl", 2.81], ["Cu", 0.84]], "Cl_at_the_top": {"height_A": 1.9, "neighbours_A": {"Ta": [2.27, 2.3, 2.38, 2.46]}, "next_atom_beyond_those_A": 2.74, "Voronoi_volume_A3": 15.2, "Bader_charge_e": -1.12}, "top_over_its_two_ends_eV": {"r²SCAN": [1.73, 1.43]}, "top_over_the_lowest_form_eV": {"r²SCAN": 1.77}}], "lowest_route_along_[-101]": {"hops_in_a_repeat": 4, "repeat_A": {"[-101]": 7.59, "[1-21]": 4.38}, "highest_hop": 1, "migration_barrier_eV": {"r²SCAN": 1.77, "PBEsol": 1.76, "RPBE": 1.67}}, "lowest_route_along_[1-21]": {"hops_in_a_repeat": 4, "repeat_A": {"[-101]": 7.59, "[1-21]": 4.38}, "highest_hop": 1, "migration_barrier_eV": {"r²SCAN": 1.77, "PBEsol": 1.76, "RPBE": 1.67}}}], "result": {"in the perfect crystal": {"carried_in_r²SCAN_by": "Cl in place of Cu, with one Cu vacancy", "activation_energy_eV": {"r²SCAN": 1.44, "PBEsol": 1.6, "RPBE": 1.24}}, "along [-101]": {"carried_in_r²SCAN_by": "Cl in place of Cu, with one Cu vacancy", "activation_energy_eV": {"r²SCAN": 1.66, "PBEsol": 1.6, "RPBE": 1.41}}, "along [1-21]": {"carried_in_r²SCAN_by": "Cl in place of Cu, with one Cu vacancy", "activation_energy_eV": {"r²SCAN": 1.66, "PBEsol": 1.6, "RPBE": 1.41}}, "segregation_energy_eV_negative_if_bound": {"r²SCAN": -1.43, "PBEsol": -1.28, "RPBE": -1.24}, "easiest_top_over_the_lowest_state_in_the_perfect_crystal_eV": {"r²SCAN": 0.24, "PBEsol": 0.32, "RPBE": 0.17}, "easiest_direction_less_the_perfect_crystal_eV": {"r²SCAN": 0.22, "PBEsol": 0.0, "RPBE": 0.17}, "agreement": "In r²SCAN and RPBE the activation energy is higher along the interface. In PBEsol the difference is within 0.05 eV of zero. They span 0.22 eV, or 100% of the largest.", "with_the_segregation_energy_counted": {"about": "That difference plus the segregation energy is the change in the activation energy of the flux of Cl, while it's dilute and in equilibrium with the perfect crystal. A strongly bound one soon fills its sites, and then gains less.", "easiest_direction_less_the_perfect_crystal_eV": {"r²SCAN": -1.21, "PBEsol": -1.27, "RPBE": -1.07}, "agreement": "The methods agree on the sign. In r²SCAN, PBEsol and RPBE that flux has a lower activation energy along the interface. They span 0.20 eV, or 16% of the largest."}, "log10_rates": {"about": "The common logarithm of (kT/h) exp(−E/kT), per second, with that activation energy as E. The prefactor is assumed, and entropies and correlation are left out, so it may be off by a few powers of ten.", "at_100_C": {"easiest direction": {"r²SCAN": -9.5, "PBEsol": -8.7, "RPBE": -6.2, "spread": 3.3}, "perfect crystal": {"r²SCAN": -6.6, "PBEsol": -8.7, "RPBE": -3.9, "spread": 4.8}}, "at_400_C": {"easiest direction": {"r²SCAN": 0.7, "PBEsol": 1.2, "RPBE": 2.6, "spread": 1.9}, "perfect crystal": {"r²SCAN": 2.4, "PBEsol": 1.2, "RPBE": 3.9, "spread": 2.7}}}}, "structures": {"of": "Cl in place of Cu, with one Cu vacancy, at the interface, relaxed in r²SCAN", "cell_A": [[7.5846, 4.379, 0.0], [-2.5282, 8.7579, 0.0], [0.9129, 1.7468, 23.9855]], "interface_at_z_A": 11.99, "symbols": "Ta Ta Ta Ta Ta Ta Ta Ta Ta Ta Cu Cu Cu Cu Cu Cu Cu Cu Cu Cu Cu Cu Cu Cu Ta Ta Ta Ta Ta Ta Ta Ta Ta Ta Ta Ta Ta Ta Ta Ta Ta Ta Ta Ta Ta Ta Ta Ta Ta Ta Ta Ta Ta Ta Cu Cu Cu Cu Cu Cu Cu Cu Cu Cu Cu Cu Cu Cu Cu Cu Cu Cu Cu Cu Cu Cu Cu Cu Cu Cu Cu Cu Cu Cu Cu Cu Cu Cu Cu Cu Cu Cu Cu Cu Cu Cu Cu Cu Cu Cu Cu Cu Cu Cu Cu Cu Cu Cu Cu Cu Cu Cu Cu Cu Cu Cu Cu Cu Cu Cu Cu Cu Cu Cu Cu Cu Cu Cu Cu Cu Cu Cu Cu Cu Cu Cu Cl", "lowest_form_A": [[3.62, 4.77, 20.0], [0.04, 10.9, 20.0], [2.33, 9.19, 20.1], [1.36, 6.51, 20.11], [0.34, 3.87, 20.05], [6.9, 5.65, 20.02], [3.34, 11.82, 20.03], [-0.98, 8.27, 20.04], [5.62, 10.02, 20.08], [4.63, 7.39, 20.05], [4.9, 8.84, 22.41], [6.29, 11.15, 22.4], [5.03, 13.2, 22.3], [6.22, 6.82, 22.32], [1.11, 6.77, 22.62], [0.08, 9.01, 22.3], [1.11, 2.26, 22.24], [7.39, 9.02, 22.46], [2.48, 8.84, 22.6], [1.38, 11.19, 22.22], [2.27, 4.45, 22.22], [3.82, 10.99, 22.42], [5.09, 4.63, 22.24], [3.55, 6.62, 22.31], [6.3, 7.95, 13.13], [5.31, 5.34, 13.08], [4.99, 12.25, 13.12], [4.0, 9.61, 13.16], [2.95, 7.0, 13.18], [1.89, 4.43, 13.19], [0.91, 1.74, 13.04], [1.86, 11.42, 13.04], [0.77, 8.75, 13.16], [-0.3, 6.16, 13.16], [0.33, 3.94, 15.45], [6.91, 5.7, 15.4], [-0.94, 8.32, 15.42], [5.64, 10.07, 15.46], [4.62, 7.44, 15.45], [3.63, 4.81, 15.39], [0.09, 10.94, 15.36], [3.37, 11.83, 15.42], [2.36, 9.2, 15.46], [1.34, 6.57, 15.48], [1.97, 4.36, 17.73], [0.96, 1.73, 17.71], [0.7, 8.73, 17.76], [-0.31, 6.1, 17.8], [6.27, 7.86, 17.76], [5.25, 5.24, 17.71], [1.71, 11.36, 17.71], [5.0, 12.24, 17.74], [3.98, 9.62, 17.78], [2.98, 6.99, 17.78], [5.3, 6.4, 0.51], [-1.03, 4.22, 0.59], [5.34, 10.82, 0.46], [6.58, 4.22, 0.4], [1.52, 4.19, 0.5], [0.24, 6.44, 0.6], [-0.98, 8.65, 0.38], [0.24, 2.02, 0.42], [2.8, 6.36, 0.56], [1.52, 8.63, 0.51], [2.8, 2.07, 0.35], [4.07, 8.58, 0.52], [2.8, 10.79, 0.42], [4.05, 4.22, 0.41], [6.59, 5.66, 2.52], [0.26, 3.46, 2.56], [-1.03, 5.66, 2.6], [5.32, 12.25, 2.5], [2.8, 3.48, 2.52], [1.5, 5.65, 2.59], [0.24, 7.88, 2.57], [1.54, 1.3, 2.48], [4.05, 5.65, 2.56], [2.76, 7.85, 2.57], [1.52, 10.06, 2.52], [5.29, 7.84, 2.59], [4.04, 10.04, 2.53], [5.32, 3.48, 2.5], [1.49, 7.1, 4.64], [2.76, 9.29, 4.62], [4.05, 2.73, 4.59], [2.77, 4.91, 4.63], [5.27, 9.28, 4.64], [4.04, 11.48, 4.58], [5.31, 4.91, 4.58], [4.01, 7.1, 4.63], [-1.04, 7.1, 4.62], [0.26, 0.54, 4.57], [6.56, 7.1, 4.6], [0.24, 9.31, 4.62], [1.52, 2.73, 4.6], [0.23, 4.9, 4.64], [2.73, 6.36, 6.71], [4.0, 8.52, 6.73], [2.76, 10.71, 6.67], [4.03, 4.17, 6.65], [6.54, 8.54, 6.68], [5.27, 10.71, 6.7], [6.56, 4.15, 6.62], [5.28, 6.36, 6.65], [0.22, 6.34, 6.7], [-1.04, 8.53, 6.66], [0.23, 1.98, 6.63], [1.49, 8.53, 6.7], [2.77, 1.98, 6.69], [1.49, 4.17, 6.69], [4.02, 5.64, 8.7], [5.31, 7.8, 8.76], [3.98, 9.95, 8.83], [2.73, 12.12, 8.66], [0.23, 3.42, 8.72], [-1.03, 5.6, 8.77], [5.23, 12.15, 8.72], [6.54, 5.6, 8.65], [1.47, 5.6, 8.81], [0.2, 7.78, 8.74], [1.43, 1.24, 8.68], [2.74, 7.77, 8.88], [1.47, 9.97, 8.78], [2.76, 3.45, 8.73], [5.24, 4.75, 10.62], [6.69, 6.94, 10.76], [5.34, 9.32, 10.88], [3.77, 11.34, 10.9], [0.24, 4.76, 10.89], [-1.19, 7.08, 10.83], [5.12, 13.53, 10.78], [2.88, 5.22, 10.85], [1.29, 7.02, 10.98], [-0.01, 9.17, 10.7], [4.26, 7.18, 10.94], [2.55, 9.15, 10.99], [0.03, 11.52, 11.38]], "top_of_the_easiest_route_A": [[3.62, 4.77, 20.0], [0.04, 10.9, 20.0], [2.33, 9.19, 20.1], [1.36, 6.51, 20.11], [0.34, 3.87, 20.05], [6.9, 5.65, 20.02], [3.34, 11.82, 20.03], [-0.98, 8.27, 20.04], [5.62, 10.02, 20.08], [4.63, 7.39, 20.05], [4.9, 8.84, 22.41], [6.29, 11.15, 22.4], [5.03, 13.2, 22.3], [6.22, 6.82, 22.32], [1.11, 6.77, 22.62], [0.08, 9.01, 22.3], [1.11, 2.26, 22.24], [7.39, 9.02, 22.46], [2.48, 8.84, 22.6], [1.38, 11.19, 22.22], [2.27, 4.45, 22.22], [3.82, 10.99, 22.42], [5.09, 4.63, 22.24], [3.55, 6.62, 22.31], [6.24, 7.88, 13.15], [5.2, 5.27, 13.08], [4.99, 12.21, 13.16], [4.06, 9.57, 13.16], [2.88, 7.02, 13.15], [1.97, 4.33, 13.08], [0.84, 1.73, 13.18], [1.79, 11.13, 13.22], [0.53, 8.72, 13.02], [-0.3, 6.1, 13.13], [0.32, 3.91, 15.43], [6.84, 5.66, 15.41], [-0.98, 8.27, 15.42], [5.64, 10.03, 15.47], [4.58, 7.4, 15.44], [3.58, 4.76, 15.38], [0.04, 10.88, 15.42], [3.36, 11.76, 15.45], [2.31, 9.13, 15.43], [1.31, 6.52, 15.44], [1.97, 4.34, 17.73], [0.94, 1.7, 17.72], [0.68, 8.7, 17.77], [-0.31, 6.08, 17.78], [6.25, 7.84, 17.76], [5.22, 5.21, 17.72], [1.7, 11.33, 17.74], [4.99, 12.21, 17.75], [3.98, 9.59, 17.8], [2.95, 6.98, 17.76], [5.33, 6.42, 0.5], [-1.0, 4.24, 0.59], [5.37, 10.84, 0.46], [6.61, 4.24, 0.39], [1.55, 4.22, 0.5], [0.27, 6.47, 0.61], [-0.95, 8.68, 0.38], [0.28, 2.05, 0.41], [2.83, 6.39, 0.56], [1.56, 8.65, 0.51], [2.83, 2.09, 0.34], [4.1, 8.61, 0.52], [2.83, 10.82, 0.42], [4.09, 4.25, 0.4], [6.65, 5.71, 2.5], [0.32, 3.51, 2.56], [-0.98, 5.71, 2.61], [5.38, 12.29, 2.49], [2.86, 3.52, 2.5], [1.56, 5.7, 2.59], [0.29, 7.93, 2.58], [1.6, 1.35, 2.47], [4.11, 5.7, 2.55], [2.82, 7.9, 2.58], [1.58, 10.11, 2.53], [5.34, 7.89, 2.59], [4.09, 10.09, 2.54], [5.38, 3.53, 2.49], [1.56, 7.18, 4.64], [2.85, 9.35, 4.65], [4.14, 2.8, 4.59], [2.86, 4.99, 4.6], [5.36, 9.35, 4.66], [4.12, 11.54, 4.58], [5.4, 4.99, 4.56], [4.1, 7.17, 4.62], [-0.96, 7.17, 4.63], [0.35, 0.61, 4.54], [6.66, 7.18, 4.59], [0.33, 9.37, 4.63], [1.63, 2.8, 4.57], [0.31, 4.98, 4.63], [2.84, 6.47, 6.66], [4.12, 8.6, 6.78], [2.87, 10.79, 6.69], [4.15, 4.26, 6.62], [6.66, 8.63, 6.71], [5.37, 10.79, 6.72], [6.68, 4.25, 6.59], [5.42, 6.47, 6.61], [0.31, 6.46, 6.69], [-0.94, 8.63, 6.68], [0.38, 2.08, 6.59], [1.6, 8.62, 6.75], [2.89, 2.07, 6.68], [1.62, 4.28, 6.64], [4.17, 5.78, 8.6], [5.48, 7.91, 8.83], [4.1, 10.03, 8.86], [2.89, 12.27, 8.64], [0.43, 3.53, 8.7], [-0.9, 5.73, 8.79], [5.34, 12.25, 8.75], [6.75, 5.74, 8.56], [1.59, 5.75, 8.71], [0.3, 7.94, 8.8], [1.61, 1.32, 8.7], [2.86, 7.87, 8.94], [1.58, 10.11, 8.83], [2.88, 3.56, 8.69], [5.55, 5.18, 10.5], [7.01, 7.12, 10.78], [5.59, 9.5, 10.94], [3.94, 11.44, 10.87], [2.05, 2.21, 10.88], [0.5, 4.88, 10.84], [-1.03, 7.3, 10.86], [5.36, 13.66, 10.83], [2.96, 5.62, 10.71], [1.32, 7.21, 10.92], [4.47, 7.42, 11.06], [2.57, 9.29, 11.02], [1.29, 12.42, 11.33]]}, "notes_on_the_results": {"doubts": ["For Cl as an interstitial, or on a site beside an interstitial Cu atom, at the interface: at its highest point in either direction the two sides have sheared by 0.4 Å, which one defect couldn't do to a wide interface, so that barrier may depend on the cell's width."]}, "run_times": ["search for forms and paths on the learned potential PET-MAD, 35 runs (107 to 139 atoms): 2 to 2,142 s each on 8 vCPUs (AMD EPYC, AMD EPYC 9755, Intel Xeon).", "search for forms and paths on the learned potential PET-MAD, 6 runs (137 to 139 atoms): 27 to 8,180 s each on 16 vCPUs (AMD EPYC, AMD EPYC 9755, Intel Xeon, Intel Xeon 6975P-C).", "r²SCAN relaxations of forms, paths and saddles in the DFT code, 82 runs (107 to 139 atoms): 131 to 21,278 s each on 8 vCPUs (AMD EPYC, AMD EPYC 9755, Intel Xeon).", "r²SCAN single point, with a search for lower electronic states, in the DFT code, 13 runs (107 to 139 atoms): 32 to 91 s each on one H100.", "PBEsol stresses of the perfect crystal, for its lattice, in the DFT code (1 atoms): 4 s on 16 vCPUs (AMD EPYC).", "PBEsol single point, with a search for lower electronic states, in the DFT code, 9 runs (137 to 139 atoms): 27 to 45 s each on one H100.", "RPBE stresses of the perfect crystal, for its lattice, in the DFT code (1 atoms): 5 s on 16 vCPUs (AMD EPYC).", "RPBE single point, with a search for lower electronic states, in the DFT code, 9 runs (137 to 139 atoms): 29 to 40 s each on one H100.", "r²SCAN relaxations of forms, paths and saddles in the DFT code, 39 runs (137 atoms): 12 to 127 s each on one H100.", "force constants on the learned potential PET-MAD, from which DFT's optimiser starts, 30 runs (137 atoms): 40 to 80 s each on 8 vCPUs (AMD EPYC 9755).", "r²SCAN single point, with a search for lower electronic states, in the DFT code, 4 runs (108 to 137 atoms): 371 to 2,388 s each on 16 vCPUs (AMD EPYC, AMD EPYC 9755, Intel Xeon 6975P-C).", "r²SCAN single point, with a search for lower electronic states, in the DFT code (138 atoms): 64 s on one H200.", "PBEsol single point, with a search for lower electronic states, in the DFT code, 4 runs (107 to 108 atoms): 364 to 733 s each on 8 vCPUs (AMD EPYC, Intel Xeon).", "RPBE single point, with a search for lower electronic states, in the DFT code, 4 runs (107 to 108 atoms): 389 to 1,819 s each on 8 vCPUs (AMD EPYC, AMD EPYC 9755, Intel Xeon)."]}